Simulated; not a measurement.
{"material": "P-6c2 BaTiSi₃O₉(11-20) on C2/c Ta₂O₅(100)", "family": "junctions of semiconductors and insulators", "design": {"substrate": "Ta2O5", "film": "BaTiSi3O9", "fit": 1}, "method": "One abrupt interface between two stoichiometric slabs in vacuum, at 0 K, with the film strained to the substrate. Indices are on the axes of each space group's standard setting. Each crystal was relaxed beforehand in r²SCAN+rVV10 in VASP. The learned potential PET-MAD ranked its faces and endings, and with D3 chose the arrangement, and but for magnetic metals and some other magnets set the film's thinning and inner displacements and each slab's far face, which DFT holds as they are. r²SCAN+rVV10 in our DFT code (PAW, 480 eV, dipole correction) relaxed up to 6 Å on each side of the interface, and the same atoms of each slab alone, for up to three pairs of endings. The values are those of the pair with the highest work of separation less the cost of its two cuts, which is the potential's less what the bare slabs gain in DFT. Band edges are those of the unstrained bulk crystals in HSE06, plus any spin–orbit shift from r²SCAN in VASP, lined up by the atoms' potentials in each slab's middle, and followed to the interface along any field there.", "check_against_measurements": {"summary": "The valence offsets were compared with published measurements on 103 pairs, whatever face was measured, and the conduction offsets on 40, many of them derived from measured gaps. They were 0.91 and 0.93 eV off (root mean square). Half of the valence offsets were within 0.38 eV, but 19 missed by over 1 eV, and the worst by 3.9 eV. Sorted afterwards, those with a face that is said to be made neutral by a partly filled plane, or with a warning of a field, did no better than predicting no change, and those with a gap of over 6 eV were about 1.2 eV off. The work and the dipole are unchecked. About a fifth of the library was added after this comparison: most of its magnets, ordered alloys and semimetals, every crystal of over 24 atoms, and those with Pr, Nd or a noble gas.", "properties": {"valence offset": {"bar": "missed, with a mean error in a change of 0.92 eV, against a bar of 0.35 and 1.76 for predicting no change", "least_change_taken_as_resolved": "0.95 eV"}, "conduction offset": {"bar": "missed, with a mean error in a change of 0.70 eV, against a bar of 0.35 and 1.42 for predicting no change", "least_change_taken_as_resolved": "0.95 eV"}}}, "known_limit": "Our DFT code often warns that a k-mesh, which is shifted off Γ, lacks the crystal's symmetry. For 107 bulk crystals with that warning, the HSE06 gaps were within 0.1 eV of VASP's. Its effect on the slabs is untested.", "warnings": ["This is the B form of Ta₂O₅, which is made under pressure, and not the form of usual films.", "Only those faces of BaTiSi₃O₉ that have small cells were tried, so it may have one of lower energy.", "Nothing tests how far the two crystals would react in time, or whether this interface could be grown. Other faces, endings or oxygen contents can give very different values."], "caution": "Some of these results are doubtful; see the notes after them.", "substrate": {"formula": "Ta2O5", "space_group": "C2/c", "lattice_lengths_A": [12.798, 4.838, 5.511], "face": "(100)", "cells_in_the_ending": 1, "outer_planes_before_relaxing": "O₂, Ta₂ at 0.8 Å, O₂ at 1.2 Å, O₂ at 2.5 Å", "on_the_relaxed_bare_face": "each element's outermost atom lies at a depth of 0.0 Å for O and 0.8 Å for Ta", "hse06_gap_eV": 4.69, "r2scan_rvv10_gap_without_spin_orbit_coupling_eV": 3.68, "spin_orbit_coupling_included": true, "bare_ionisation_energy_eV": 8.87, "bare_electron_affinity_eV": 4.18}, "film": {"formula": "BaTiSi3O9", "space_group": "P-6c2", "lattice_lengths_A": [6.63, 6.63, 9.784], "face": "(11-20)", "cells_in_the_ending": 1, "outer_planes_before_relaxing": "O, SiO₃ at 0.6 Å, Si at 1.1 Å, O₄ at 1.5 Å (the cut goes through a plane of SiO₅, and leaves it partly filled, with O)", "on_the_relaxed_bare_face": "each element's outermost atom lies at a depth of 0.0 Å for O, 1.5 Å for Si, 3.1 Å for Ba and 3.3 Å for Ti", "note": "The lattice lengths are the unstrained crystal's, and the bare levels the strained film's.", "hse06_gap_eV": 5.07, "r2scan_rvv10_gap_without_spin_orbit_coupling_eV": 3.72, "spin_orbit_coupling_included": true, "bare_ionisation_energy_eV": 10.55, "bare_electron_affinity_eV": 5.48}, "fit": "1 cell of BaTiSi₃O₉(11-20) on 4 of Ta₂O₅(100), with [0001] along [010], in 106.6 Å² and 336 atoms; the film is strained by −1.1% and −4.0% in the plane and +2.2% along its normal", "values": {"valence_offset_eV": -0.36, "conduction_offset_eV": 0.02, "work_of_separation_J_per_m2": 1.21, "shortest_distance_across_A": 1.61, "interface_dipole_eV": 1.32, "alignment": "between types I and II, as the two conduction edges are nearly level"}, "standard_errors": {}, "definitions": {"valence_offset_eV": "The film's valence edge less the substrate's.", "conduction_offset_eV": "The film's conduction edge less the substrate's.", "work_of_separation_J_per_m2": "The energy to part the interface into two relaxed slabs, with the film still strained.", "shortest_distance_across_A": "The shortest distance between an atom of the substrate and one of the film.", "interface_dipole_eV": "How far joining raises the film's levels against the substrate's, from where a common vacuum level puts them."}, "search": ["the learned potential PET-MAD, with D3's dispersion, relaxed 32 placings, and has a work of separation of 1.14 J/m² for this one", "Ta₂O₅ ends, before relaxing and in one cell of its face, in O₂, Ta₂ at 0.8 Å, O₂ at 1.2 Å, O₂ at 2.5 Å", "BaTiSi₃O₉ ends, before relaxing and in one cell of its face, in O, SiO₃ at 0.6 Å, Si at 1.1 Å, O₄ at 1.5 Å (the cut goes through a plane of SiO₅, and leaves it partly filled, with O)"], "other_endings": [], "bonding": "shortest distance across 1.61 Å (Si–O, the film's atom first); contacts within 1.17 times their covalent radii and 0.7 Å of both atoms' shortest: Si–O 2.8 per nm² at 1.61–1.89 Å, O–Ta 4.7 per nm² at 1.98–2.54 Å, Ba–O 0.9 per nm² at 2.84 Å", "structure": {"cell_A": [[9.676, 0.0, 0.0], [0.0, 11.022, 0.0], [0.0, 0.0, 53.76]], "symbols": "O O Ta Ta O O O O O O Ta Ta O O O O Ta Ta O O O O O O Ta Ta O O O O Ta Ta O O O O O O Ta Ta O O O O Ta Ta O O O O O O Ta Ta O O O O Ta Ta O O O O O O Ta Ta O O O O Ta Ta O O O O O O Ta Ta O O O O Ta Ta O O O O O O Ta Ta O O O O Ta Ta O O O O O O Ta Ta O O O O Ta Ta O O O O O O Ta Ta O O O O Ta Ta O O O O O O Ta Ta O O O O Ta Ta O O O O O O Ta Ta O O O O Ta Ta O O O O O O Ta Ta O O O O O Si O Si O O O O Si O Ba Ba Ti Ti O Si O O O O O Si O O O Si Si O O O Si O O O O O Si O Ba Ba Ti Ti O Si O O O O O Si O O O Si Si O O O Si O O O O O Si O Ba Ba Ti Ti O Si O O O O O Si O O O Si Si O O O Si O O O O O Si O Ba Ba Ti Ti O Si O O O O O Si O O O Si Si O O O Si O O O O O Si O Ba Ba Ti Ti O Si O O O O O Si O O O Si Si O O O Si O O O O O Si O Ba Ba Ti Ti O Si O O O O Si O Si O O O", "substrate_atoms": 168, "positions_from_the_learned_potential_A": [[0.14, 5.14, 6.56], [4.69, 2.39, 6.56], [1.07, 3.65, 7.36], [3.75, 0.89, 7.36], [2.27, 2.12, 7.37], [2.56, 4.88, 7.37], [4.34, 0.99, 9.16], [0.49, 3.74, 9.16], [2.7, 2.86, 10.5], [2.14, 0.11, 10.5], [3.64, 1.34, 10.89], [1.2, 4.09, 10.89], [4.49, 5.05, 11.71], [0.35, 2.29, 11.71], [2.77, 1.22, 12.81], [2.07, 3.98, 12.81], [3.61, 4.94, 13.63], [1.23, 2.19, 13.63], [4.56, 3.41, 14.01], [0.27, 0.66, 14.01], [1.96, 2.55, 15.36], [2.88, 5.3, 15.36], [0.27, 4.44, 16.7], [4.56, 1.68, 16.7], [1.23, 2.91, 17.09], [3.61, 0.15, 17.09], [2.07, 1.12, 17.91], [2.77, 3.88, 17.91], [0.36, 2.8, 18.98], [4.47, 0.05, 19.02], [1.21, 0.98, 19.74], [3.63, 3.77, 19.8], [2.14, 4.99, 20.23], [2.73, 2.22, 20.19], [4.29, 4.12, 21.6], [0.53, 1.5, 21.45], [2.74, 0.44, 23.08], [2.2, 3.17, 23.52], [3.79, 4.34, 23.37], [1.21, 1.54, 23.16], [4.62, 2.7, 24.18], [0.38, 5.23, 23.87], [0.14, 10.65, 6.56], [4.69, 7.9, 6.56], [1.07, 9.16, 7.36], [3.75, 6.4, 7.36], [2.27, 7.63, 7.37], [2.56, 10.39, 7.37], [4.34, 6.5, 9.16], [0.49, 9.25, 9.16], [2.7, 8.37, 10.5], [2.14, 5.62, 10.5], [3.64, 6.85, 10.89], [1.2, 9.61, 10.89], [4.49, 10.56, 11.71], [0.35, 7.8, 11.71], [2.77, 6.73, 12.81], [2.07, 9.49, 12.81], [3.61, 10.45, 13.63], [1.23, 7.7, 13.63], [4.56, 8.93, 14.01], [0.27, 6.17, 14.01], [1.96, 8.06, 15.36], [2.88, 10.81, 15.36], [0.27, 9.95, 16.7], [4.56, 7.19, 16.7], [1.23, 8.42, 17.09], [3.61, 5.66, 17.09], [2.07, 6.63, 17.91], [2.77, 9.39, 17.91], [0.35, 8.31, 19.02], [4.48, 5.56, 19.03], [1.19, 6.53, 19.87], [3.67, 9.28, 19.88], [2.11, 10.48, 20.21], [2.72, 7.75, 20.19], [4.23, 9.62, 21.66], [0.64, 6.89, 21.64], [2.76, 5.97, 23.46], [2.02, 8.71, 23.52], [3.56, 9.67, 23.47], [1.1, 6.94, 23.51], [4.6, 8.17, 24.06], [0.25, 11.01, 23.79], [4.98, 5.14, 6.56], [9.53, 2.39, 6.56], [5.91, 3.65, 7.36], [8.59, 0.89, 7.36], [7.11, 2.12, 7.37], [7.39, 4.88, 7.37], [9.18, 0.99, 9.16], [5.33, 3.74, 9.16], [7.54, 2.86, 10.5], [6.98, 0.11, 10.5], [8.48, 1.34, 10.89], [6.03, 4.09, 10.89], [9.33, 5.05, 11.71], [5.19, 2.29, 11.71], [7.6, 1.22, 12.81], [6.91, 3.98, 12.81], [8.44, 4.94, 13.63], [6.07, 2.19, 13.63], [9.4, 3.41, 14.01], [5.11, 0.66, 14.01], [6.8, 2.55, 15.36], [7.72, 5.3, 15.36], [5.11, 4.44, 16.7], [9.4, 1.68, 16.7], [6.07, 2.91, 17.09], [8.44, 0.15, 17.09], [6.91, 1.12, 17.91], [7.6, 3.88, 17.91], [5.18, 2.8, 19.02], [9.32, 0.05, 18.99], [6.04, 1.02, 19.84], [8.5, 3.77, 19.84], [6.97, 4.96, 20.21], [7.55, 2.2, 20.2], [9.23, 4.06, 21.52], [5.34, 1.29, 21.62], [7.12, 0.26, 23.66], [7.02, 3.15, 22.79], [8.45, 4.45, 23.3], [6.02, 1.77, 23.31], [9.26, 2.44, 24.01], [5.21, 5.39, 24.12], [4.98, 10.65, 6.56], [9.53, 7.9, 6.56], [5.91, 9.16, 7.36], [8.59, 6.4, 7.36], [7.11, 7.63, 7.37], [7.39, 10.39, 7.37], [9.18, 6.5, 9.16], [5.33, 9.25, 9.16], [7.54, 8.37, 10.5], [6.98, 5.62, 10.5], [8.48, 6.85, 10.89], [6.03, 9.61, 10.89], [9.33, 10.56, 11.71], [5.19, 7.8, 11.71], [7.6, 6.73, 12.81], [6.91, 9.49, 12.81], [8.44, 10.45, 13.63], [6.07, 7.7, 13.63], [9.4, 8.93, 14.01], [5.11, 6.17, 14.01], [6.8, 8.06, 15.36], [7.72, 10.81, 15.36], [5.11, 9.95, 16.7], [9.4, 7.19, 16.7], [6.07, 8.42, 17.09], [8.44, 5.66, 17.09], [6.91, 6.63, 17.91], [7.6, 9.39, 17.91], [5.21, 8.33, 19.04], [9.33, 5.57, 19.03], [6.01, 6.51, 19.89], [8.45, 9.25, 19.79], [6.92, 10.48, 20.18], [7.57, 7.72, 20.23], [9.1, 9.82, 21.49], [5.37, 6.84, 21.61], [7.55, 5.95, 22.82], [6.85, 8.81, 22.9], [8.45, 9.87, 23.26], [6.09, 7.16, 23.45], [9.13, 8.13, 23.69], [4.01, 10.52, 25.17], [3.59, 7.94, 47.2], [2.29, 1.49, 45.65], [5.02, 1.42, 45.73], [3.48, 7.97, 45.68], [3.71, 3.76, 45.53], [3.69, 2.12, 45.25], [2.92, 6.33, 44.91], [5.39, 5.74, 44.77], [4.79, 8.31, 44.71], [2.12, 8.61, 44.86], [3.93, 5.04, 44.61], [8.49, 1.2, 44.3], [1.21, 0.1, 44.08], [6.13, 0.12, 44.1], [1.42, 7.22, 43.92], [5.91, 7.19, 43.79], [3.75, 2.01, 43.52], [8.68, 5.18, 43.58], [7.17, 8.52, 43.22], [0.09, 8.3, 43.19], [0.19, 5.8, 44.36], [7.4, 5.92, 43.12], [3.72, 4.64, 43.02], [8.56, 2.02, 42.93], [8.89, 3.71, 43.01], [2.26, 7.01, 42.26], [4.96, 7.0, 42.24], [8.47, 8.6, 42.26], [3.67, 3.13, 42.34], [0.16, 1.55, 42.05], [7.15, 1.82, 42.15], [3.63, 9.28, 42.06], [3.61, 7.72, 41.71], [8.54, 10.06, 41.56], [2.4, 0.4, 41.46], [5.11, 0.3, 41.47], [4.9, 3.06, 41.27], [2.34, 3.11, 41.41], [3.72, 10.63, 41.1], [8.5, 7.51, 40.99], [1.37, 5.26, 40.31], [6.11, 5.3, 40.44], [1.29, 1.66, 40.59], [6.09, 1.69, 40.59], [3.64, 7.5, 40.1], [8.54, 10.63, 40.03], [7.21, 3.06, 39.76], [0.18, 3.06, 39.76], [0.2, 0.38, 39.66], [7.19, 0.38, 39.66], [3.7, 10.1, 39.55], [8.53, 7.77, 39.33], [8.54, 9.36, 38.99], [2.36, 1.58, 38.93], [5.03, 1.58, 38.93], [8.54, 3.11, 38.85], [3.7, 8.62, 38.86], [0.2, 7.09, 38.78], [7.2, 7.09, 38.79], [3.69, 3.85, 38.73], [3.7, 2.26, 38.39], [8.53, 4.59, 38.17], [2.36, 5.89, 38.06], [5.04, 5.89, 38.06], [5.02, 8.57, 37.95], [2.37, 8.57, 37.95], [3.7, 5.11, 37.7], [8.54, 2.05, 37.59], [1.28, 10.91, 37.16], [6.12, 10.9, 37.16], [1.28, 7.19, 37.17], [6.12, 7.19, 37.16], [3.7, 2.05, 36.74], [8.53, 5.11, 36.63], [7.21, 8.57, 36.38], [0.18, 8.58, 36.37], [0.2, 5.89, 36.27], [7.19, 5.89, 36.27], [3.7, 4.59, 36.16], [8.53, 2.26, 35.94], [8.54, 3.85, 35.6], [2.36, 7.1, 35.54], [5.03, 7.1, 35.54], [8.54, 8.62, 35.47], [3.7, 3.11, 35.47], [0.2, 1.58, 35.4], [7.2, 1.58, 35.4], [3.69, 9.36, 35.34], [3.7, 7.77, 35.0], [8.53, 10.1, 34.78], [2.36, 0.38, 34.67], [5.04, 0.38, 34.67], [5.02, 3.06, 34.57], [2.37, 3.06, 34.57], [3.7, 10.62, 34.31], [8.54, 7.56, 34.2], [1.28, 5.4, 33.78], [6.12, 5.39, 33.78], [1.28, 1.68, 33.78], [6.12, 1.68, 33.78], [3.7, 7.56, 33.35], [8.53, 10.62, 33.24], [7.21, 3.06, 32.99], [0.18, 3.06, 32.99], [0.2, 0.38, 32.88], [7.19, 0.38, 32.88], [3.7, 10.1, 32.77], [8.53, 7.77, 32.56], [8.54, 9.36, 32.21], [2.36, 1.58, 32.16], [5.03, 1.58, 32.16], [8.54, 3.11, 32.08], [3.7, 8.62, 32.09], [0.2, 7.09, 32.01], [7.2, 7.09, 32.01], [3.69, 3.85, 31.96], [3.7, 2.26, 31.61], [8.53, 4.59, 31.39], [2.36, 5.89, 31.28], [5.04, 5.89, 31.28], [5.02, 8.57, 31.18], [2.37, 8.57, 31.18], [3.7, 5.11, 30.92], [8.46, 1.99, 30.88], [1.18, 10.73, 30.57], [6.08, 10.82, 30.51], [1.3, 7.16, 30.34], [6.11, 7.21, 30.31], [3.77, 1.99, 29.98], [8.53, 5.1, 29.84], [7.23, 8.64, 29.53], [0.13, 8.47, 29.62], [0.25, 5.77, 29.47], [7.23, 5.93, 29.46], [3.63, 4.52, 29.39], [8.49, 2.23, 29.27], [8.43, 3.78, 28.86], [2.4, 7.23, 28.83], [5.02, 7.29, 28.8], [8.56, 8.61, 28.61], [3.81, 3.05, 28.71], [0.24, 1.55, 28.86], [7.2, 1.48, 28.67], [3.59, 9.15, 27.48], [3.69, 7.57, 27.9], [8.86, 10.13, 28.04], [2.04, 0.22, 26.81], [4.44, 0.65, 27.54], [5.15, 3.08, 27.84], [2.5, 2.81, 27.78], [3.54, 10.59, 26.72], [8.49, 7.65, 27.28], [1.42, 5.39, 27.08], [6.13, 5.48, 26.86], [1.1, 1.72, 27.26], [6.05, 1.47, 27.17], [3.72, 6.53, 26.7], [8.26, 10.64, 26.62], [6.92, 2.17, 25.69], [0.23, 3.12, 26.44], [9.05, 1.0, 26.24], [6.68, 10.78, 26.76], [8.7, 7.82, 25.56], [8.53, 9.51, 25.48], [8.58, 2.62, 25.52], [0.57, 7.2, 25.51], [7.25, 7.16, 25.12], [8.04, 4.21, 25.21]], "relaxed_positions_A": [[0.14, 5.14, 6.56], [4.69, 2.39, 6.56], [1.07, 3.65, 7.36], [3.75, 0.89, 7.36], [2.27, 2.12, 7.37], [2.56, 4.88, 7.37], [4.34, 0.99, 9.16], [0.49, 3.74, 9.16], [2.7, 2.86, 10.5], [2.14, 0.11, 10.5], [3.64, 1.34, 10.89], [1.2, 4.09, 10.89], [4.49, 5.05, 11.71], [0.35, 2.29, 11.71], [2.77, 1.22, 12.81], [2.07, 3.98, 12.81], [3.61, 4.94, 13.63], [1.23, 2.19, 13.63], [4.56, 3.41, 14.01], [0.27, 0.66, 14.01], [1.96, 2.55, 15.36], [2.88, 5.3, 15.36], [0.27, 4.44, 16.7], [4.56, 1.68, 16.7], [1.23, 2.91, 17.09], [3.61, 0.15, 17.09], [2.07, 1.12, 17.91], [2.77, 3.88, 17.91], [0.36, 2.8, 18.98], [4.47, 0.06, 19.03], [1.2, 0.99, 19.74], [3.63, 3.77, 19.8], [2.14, 5.0, 20.23], [2.73, 2.23, 20.2], [4.31, 4.11, 21.6], [0.54, 1.5, 21.46], [2.78, 0.46, 23.1], [2.22, 3.17, 23.55], [3.81, 4.35, 23.37], [1.23, 1.53, 23.17], [4.64, 2.7, 24.2], [0.39, 5.23, 23.88], [0.14, 10.65, 6.56], [4.69, 7.9, 6.56], [1.07, 9.16, 7.36], [3.75, 6.4, 7.36], [2.27, 7.63, 7.37], [2.56, 10.39, 7.37], [4.34, 6.5, 9.16], [0.49, 9.25, 9.16], [2.7, 8.37, 10.5], [2.14, 5.62, 10.5], [3.64, 6.85, 10.89], [1.2, 9.61, 10.89], [4.49, 10.56, 11.71], [0.35, 7.8, 11.71], [2.77, 6.73, 12.81], [2.07, 9.49, 12.81], [3.61, 10.45, 13.63], [1.23, 7.7, 13.63], [4.56, 8.93, 14.01], [0.27, 6.17, 14.01], [1.96, 8.06, 15.36], [2.88, 10.81, 15.36], [0.27, 9.95, 16.7], [4.56, 7.19, 16.7], [1.23, 8.42, 17.09], [3.61, 5.66, 17.09], [2.07, 6.63, 17.91], [2.77, 9.39, 17.91], [0.35, 8.32, 19.03], [4.48, 5.56, 19.02], [1.19, 6.54, 19.87], [3.68, 9.29, 19.87], [2.12, 10.49, 20.21], [2.72, 7.76, 20.2], [4.26, 9.63, 21.65], [0.61, 6.89, 21.63], [2.75, 5.96, 23.41], [2.02, 8.71, 23.43], [3.55, 9.66, 23.45], [1.11, 6.93, 23.5], [4.58, 8.15, 24.04], [0.27, 11.0, 23.8], [4.98, 5.14, 6.56], [9.53, 2.39, 6.56], [5.91, 3.65, 7.36], [8.59, 0.89, 7.36], [7.11, 2.12, 7.37], [7.39, 4.88, 7.37], [9.18, 0.99, 9.16], [5.33, 3.74, 9.16], [7.54, 2.86, 10.5], [6.98, 0.11, 10.5], [8.48, 1.34, 10.89], [6.03, 4.09, 10.89], [9.33, 5.05, 11.71], [5.19, 2.29, 11.71], [7.6, 1.22, 12.81], [6.91, 3.98, 12.81], [8.44, 4.94, 13.63], [6.07, 2.19, 13.63], [9.4, 3.41, 14.01], [5.11, 0.66, 14.01], [6.8, 2.55, 15.36], [7.72, 5.3, 15.36], [5.11, 4.44, 16.7], [9.4, 1.68, 16.7], [6.07, 2.91, 17.09], [8.44, 0.15, 17.09], [6.91, 1.12, 17.91], [7.6, 3.88, 17.91], [5.18, 2.81, 19.02], [9.32, 0.06, 18.99], [6.03, 1.03, 19.84], [8.5, 3.77, 19.84], [6.98, 4.97, 20.21], [7.54, 2.21, 20.21], [9.25, 4.05, 21.52], [5.34, 1.31, 21.62], [7.15, 0.27, 23.64], [7.02, 3.15, 22.79], [8.46, 4.45, 23.27], [6.02, 1.77, 23.32], [9.27, 2.44, 24.01], [5.21, 5.39, 24.13], [4.98, 10.65, 6.56], [9.53, 7.9, 6.56], [5.91, 9.16, 7.36], [8.59, 6.4, 7.36], [7.11, 7.63, 7.37], [7.39, 10.39, 7.37], [9.18, 6.5, 9.16], [5.33, 9.25, 9.16], [7.54, 8.37, 10.5], [6.98, 5.62, 10.5], [8.48, 6.85, 10.89], [6.03, 9.61, 10.89], [9.33, 10.56, 11.71], [5.19, 7.8, 11.71], [7.6, 6.73, 12.81], [6.91, 9.49, 12.81], [8.44, 10.45, 13.63], [6.07, 7.7, 13.63], [9.4, 8.93, 14.01], [5.11, 6.17, 14.01], [6.8, 8.06, 15.36], [7.72, 10.81, 15.36], [5.11, 9.95, 16.7], [9.4, 7.19, 16.7], [6.07, 8.42, 17.09], [8.44, 5.66, 17.09], [6.91, 6.63, 17.91], [7.6, 9.39, 17.91], [5.2, 8.33, 19.04], [9.34, 5.57, 19.03], [6.02, 6.52, 19.88], [8.46, 9.26, 19.79], [6.93, 10.49, 20.18], [7.56, 7.73, 20.22], [9.12, 9.81, 21.49], [5.37, 6.85, 21.6], [7.55, 5.94, 22.8], [6.86, 8.81, 22.9], [8.48, 9.88, 23.25], [6.09, 7.18, 23.43], [9.11, 8.11, 23.7], [3.94, 10.44, 25.21], [3.55, 7.91, 47.18], [2.25, 1.46, 45.63], [4.98, 1.39, 45.71], [3.44, 7.94, 45.66], [3.67, 3.73, 45.51], [3.65, 2.09, 45.23], [2.88, 6.3, 44.89], [5.35, 5.71, 44.75], [4.75, 8.28, 44.69], [2.08, 8.58, 44.84], [3.89, 5.01, 44.59], [8.45, 1.17, 44.28], [1.16, 0.07, 44.06], [6.09, 0.09, 44.08], [1.38, 7.19, 43.9], [5.87, 7.16, 43.77], [3.71, 1.98, 43.5], [8.63, 5.15, 43.56], [7.13, 8.49, 43.2], [0.05, 8.26, 43.17], [0.15, 5.77, 44.34], [7.35, 5.89, 43.1], [3.67, 4.61, 43.0], [8.52, 1.99, 42.91], [8.84, 3.68, 42.99], [2.22, 6.98, 42.24], [4.92, 6.97, 42.22], [8.43, 8.56, 42.24], [3.63, 3.1, 42.32], [0.11, 1.52, 42.03], [7.11, 1.79, 42.13], [3.58, 9.25, 42.04], [3.57, 7.69, 41.69], [8.5, 10.03, 41.54], [2.36, 0.37, 41.44], [5.07, 0.26, 41.45], [4.86, 3.03, 41.25], [2.3, 3.07, 41.39], [3.68, 10.59, 41.08], [8.45, 7.48, 40.97], [1.32, 5.22, 40.29], [6.07, 5.27, 40.42], [1.25, 1.63, 40.57], [6.05, 1.65, 40.57], [3.6, 7.47, 40.08], [8.5, 10.6, 40.01], [7.17, 3.03, 39.74], [0.14, 3.03, 39.74], [0.16, 0.35, 39.64], [7.15, 0.35, 39.64], [3.65, 10.07, 39.53], [8.49, 7.74, 39.31], [8.49, 9.32, 38.97], [2.32, 1.55, 38.91], [4.99, 1.55, 38.91], [8.49, 3.08, 38.83], [3.66, 8.59, 38.84], [0.16, 7.06, 38.76], [7.16, 7.06, 38.77], [3.65, 3.81, 38.71], [3.65, 2.23, 38.37], [8.49, 4.56, 38.15], [2.32, 5.86, 38.04], [5.0, 5.86, 38.04], [4.98, 8.54, 37.93], [2.33, 8.54, 37.93], [3.66, 5.08, 37.68], [8.5, 2.01, 37.57], [1.24, 10.87, 37.14], [6.07, 10.87, 37.14], [1.24, 7.16, 37.15], [6.07, 7.16, 37.14], [3.66, 2.02, 36.72], [8.49, 5.08, 36.61], [7.17, 8.54, 36.36], [0.14, 8.54, 36.35], [0.16, 5.86, 36.25], [7.15, 5.86, 36.25], [3.65, 4.56, 36.14], [8.49, 2.23, 35.92], [8.49, 3.81, 35.58], [2.32, 7.06, 35.52], [4.99, 7.06, 35.52], [8.49, 8.59, 35.45], [3.66, 3.08, 35.46], [0.16, 1.55, 35.38], [7.16, 1.55, 35.38], [3.65, 9.33, 35.32], [3.65, 7.74, 34.98], [8.49, 10.07, 34.76], [2.32, 0.35, 34.65], [5.0, 0.35, 34.65], [4.98, 3.03, 34.55], [2.33, 3.03, 34.55], [3.66, 10.59, 34.29], [8.5, 7.53, 34.18], [1.24, 5.36, 33.76], [6.07, 5.36, 33.76], [1.24, 1.65, 33.76], [6.07, 1.65, 33.76], [3.66, 7.53, 33.33], [8.49, 10.59, 33.22], [7.17, 3.03, 32.97], [0.14, 3.03, 32.97], [0.16, 0.35, 32.86], [7.15, 0.35, 32.86], [3.65, 10.07, 32.75], [8.49, 7.74, 32.54], [8.49, 9.32, 32.19], [2.32, 1.55, 32.14], [4.99, 1.55, 32.14], [8.49, 3.08, 32.06], [3.66, 8.59, 32.07], [0.16, 7.06, 31.99], [7.16, 7.06, 31.99], [3.65, 3.81, 31.94], [3.65, 2.23, 31.59], [8.49, 4.56, 31.37], [2.32, 5.86, 31.26], [5.0, 5.86, 31.26], [4.98, 8.54, 31.16], [2.33, 8.54, 31.16], [3.65, 5.08, 30.89], [8.41, 1.95, 30.86], [1.15, 10.72, 30.53], [6.05, 10.8, 30.47], [1.26, 7.13, 30.32], [6.07, 7.17, 30.29], [3.72, 1.97, 29.95], [8.49, 5.06, 29.82], [7.19, 8.6, 29.5], [0.1, 8.46, 29.59], [0.2, 5.75, 29.46], [7.18, 5.89, 29.44], [3.59, 4.5, 29.36], [8.45, 2.18, 29.25], [8.39, 3.74, 28.86], [2.35, 7.18, 28.82], [4.99, 7.24, 28.77], [8.53, 8.59, 28.59], [3.77, 3.03, 28.68], [0.21, 1.54, 28.85], [7.17, 1.44, 28.63], [3.55, 9.13, 27.55], [3.65, 7.53, 27.89], [8.78, 10.12, 28.02], [1.96, 0.14, 26.84], [4.4, 0.59, 27.54], [5.13, 3.07, 27.83], [2.47, 2.8, 27.73], [3.48, 10.53, 26.74], [8.5, 7.63, 27.26], [1.35, 5.38, 27.06], [6.1, 5.47, 26.82], [1.07, 1.69, 27.23], [6.0, 1.45, 27.13], [3.67, 6.51, 26.67], [8.21, 10.64, 26.6], [6.9, 2.17, 25.67], [0.19, 3.11, 26.45], [9.0, 0.99, 26.24], [6.62, 10.78, 26.69], [8.7, 7.83, 25.53], [8.52, 9.51, 25.47], [8.56, 2.63, 25.5], [0.56, 7.21, 25.49], [7.24, 7.17, 25.12], [8.02, 4.21, 25.19]], "largest_force_eV_per_A": 0.027}, "notes_on_the_results": {"warnings": ["The slab of BaTiSi₃O₉ carries a field, by which its levels are put 0.12 eV lower at the interface than in its middle. The values are less sure for that.", "In the slab of BaTiSi₃O₉, the elements' potentials have shifted from the bulk's by amounts that differ by 0.35 eV, and their mean places its edges.", "Alone, the slab of BaTiSi₃O₉ has states deep in its gap, as a face that isn't fully reconstructed does. Its bare levels, the dipole and the work may therefore be far from a real surface's, and so may the line-up where the crystals hardly bond.", "The joined cell has rearranged, moving an atom of O in Ta₂O₅ by 1.7 Å, and another search could end elsewhere.", "The crystals have begun to react or mix, and the values include that. These atoms have lost at least half of their shortest bonds to their own crystal, and are bonded to the other: 1 O of Ta₂O₅ (from Ta to Si).", "Alone, the slab of BaTiSi₃O₉ has rearranged, moving an atom of O by 2.4 Å. Its bare levels are that slab's, and the work is measured against it."]}, "run_times": ["structure search with the learned potential PET-MAD and D3 (336 atoms): 1,699 s on 16 vCPUs (AMD EPYC).", "r²SCAN+rVV10 potentials and edges of a bulk crystal in our DFT code, 2 runs (14 to 28 atoms): 8 to 9 s each on 16 vCPUs (AMD EPYC, Intel Xeon).", "HSE06 band edges of a bulk crystal in our DFT code (14 atoms): 10 s on 16 vCPUs (AMD EPYC).", "HSE06 band edges of a bulk crystal in our DFT code (28 atoms): 24 s on 60 vCPUs (Intel Xeon).", "r²SCAN+rVV10 relaxation of a slab in our DFT code, 3 runs (168 to 336 atoms): 177 to 1,808 s each on 16 vCPUs (AMD EPYC, Intel Xeon).", "r²SCAN+rVV10 single point of a slab in our DFT code, 3 runs (168 to 336 atoms): 79 to 254 s each on 16 vCPUs (AMD EPYC)."]}